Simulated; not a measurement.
{"formula": "Nb11W", "space_group": "Immm", "property": "orbital make-up of the electronic states", "method": {"name": "r²SCAN, with Löwdin's projections of the states", "program": "our DFT code", "known_error": "In our tests on 61 crystals, our DFT code and VASP agreed within 0.05 eV on a centre and 1 point on a share nine times in ten, but another choice of orbitals often changes a share by 10 to 60% of itself, and typically moves a centre by 0.1 eV, or by 0.3 for an early metal's d and 0.7 for a metal's p."}, "notes": ["Our DFT code projects the states on free atoms' orbitals, made orthogonal by Löwdin's method, and our own script averages over energy, so counts and shares are approximate.", "A shell's centre is the mean energy of the middle 80% of its filled states, over all its element's atoms, and its marks are the means around their 10% and 90% points. Its count includes its share of the bonds, so a formally empty shell has one too.", "Energies are from the Fermi level, and states are counted down to −17 eV. A shell may have gaps between its marks, so its centre is a mean and needn't be a level. Weight in a distant band can pull a mark far out, and the centre too.", "Densities of states are of both spins, and are converged to about 5%, except beside narrow peaks and in dips. Those at the Fermi level are averaged over about 0.1 eV, so beside a steep edge they take in its tail.", "The rest of the states lies in shells that aren't named, such as most elements' outer s, or in no orbital, as between the atoms. Most metals' empty p shells aren't projected on, so their neighbours' counts and shares take in part of that weight.", "These states are calculated without spin–orbit coupling, which would split W 5d."], "values": {"filled_shells": {"Nb 4d": {"electrons_per_atom": 4.2, "centre_eV": -1.69, "lower_mark_eV": -3.4, "upper_mark_eV": -0.3}, "W 5d": {"electrons_per_atom": 4.9, "centre_eV": -1.92, "lower_mark_eV": -3.4, "upper_mark_eV": -0.4}}, "states_at_the_fermi_level_per_eV_per_atom": 1.23, "mean_states_per_eV_per_atom_in_ranges_from_the_fermi_level": {"−1.5 to 0 eV": 1.43, "−0.3 to 0 eV": 1.57, "0 to 0.3 eV": 1.08, "0 to 1.5 eV": 0.61}, "shares_at_the_fermi_level_percent": {"Nb 4d": 81, "W 5d": 5, "the rest": 14}, "states_at_the_fermi_level_per_eV_per_atom_of_its_element": {"Nb 4d": 1.09, "W 5d": 0.75}}, "structure": {"cell": {"a": 4.619, "b": 9.355, "c": 9.89}, "sites": [["Nb", "2a", 0, 0, 0], ["Nb", "4h", 0, 0.2515, 0.5], ["Nb", "4i", 0, 0, 0.337], ["Nb", "4j", 0.5, 0, 0.1667], ["Nb", "8l", 0, 0.2549, 0.1644], ["W", "2d", 0.5, 0, 0.5]], "relaxed_in": "r²SCAN", "starting_structure": "a guess, made by putting other elements into another crystal's structure, and relaxing or resizing it with learned potentials"}, "ground_state": {"method": "r²SCAN", "program": "our DFT code", "energy_above_hull_meV_per_atom": 5, "magnetic_order": "none"}, "notes_on_the_results": {"notes": ["Within 1.5 eV of the Fermi level the density of states, per eV and atom and averaged over about 0.1 eV, is highest (1.94) at the lower end of that range. Within 1.5 eV of the Fermi level it is lowest (0.42) at +1.20 eV."]}, "run_times": {"this_property": ["Our DFT code, r²SCAN single point with density of states (12 atoms, 9×9×9 k-mesh, 16×16×16 k-mesh for the density of states): 54 s on 16 vCPUs (AMD EPYC)."]}}